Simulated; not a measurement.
{"property": "segregation of a dopant, solute or vacancy to a planar fault", "host": "InAs", "host_structure": "zinc-blende", "fault": "intrinsic stacking fault on (1 1 1)", "guest": "interstitial Na, at a charge of +1", "series": ["Interstitials at the intrinsic stacking fault on (1 1 1) in zinc-blende InAs"], "definition": "A segregation energy is that of the cell with the guest at a site, less that with it at the reference, 12.8 Å from the fault's middle. A negative one means that the fault binds the guest. The cell has a uniform background of opposite charge, and no free carriers. The record is for this charge alone, which needn't be the stable one. The fault is polar: in r²SCAN an electron's potential energy steps by +0.029 eV across it, as the height rises towards the cation face. So a positive guest lies 0.029 eV higher anywhere below the fault, until free carriers screen the step. Its energies are shifted to count from the crystal on the other side, with the repeated cell's own field taken out. Every method takes r²SCAN's step, so they agree more than they otherwise would. ", "method": "r²SCAN in VASP 6.6.1, with plane waves and PAW, in a fixed periodic cell of 192 sites, in which the faults lie 28 Å apart and the guest 15.0 Å from its images. The learned potential PET-MAD, which knows no charge, relaxed 24 starts, in the empty spheres and bonds near the fault and far from it. r²SCAN relaxed every atom from 18 starts, among them the potential's lowest forms, shaken and without symmetry. It took the PAW files As, In and Na_pv, and our own optimiser moved the atoms. Any Bader charges are critic2's, on VASP's grid, and any moments are within the PAW spheres. The plane waves had a cutoff of 350 eV, with Gaussian smearing of 0.01 eV, and energies are taken to zero width. The k-mesh was 2×2×1, shifted off Γ. Each final structure was run with and without spin, unless it had closed shells and a gap of over 0.4 eV, and the lower state kept. HSE06 and PBEsol repeated the main sites as single points on r²SCAN's structures, at 350 and 350 eV. The structures were scaled by 0.999 for PBEsol, which brings the pure host to that functional's own volume. HSE06 began from r²SCAN's spin, at the one k-point (¼, ¼, ¼) and with a coarser grid for the orbitals, and its energies add r²SCAN's change from those to its own mesh and grid. There is no spin–orbit coupling, and no vibration or temperature. Neighbours are listed out to 3.24 Å, or to 1.22 times the nearest one's distance if that is more. The clean fault's and the perfect crystal's values are from smaller cells, with their own meshes and cutoffs. VASP's warning BRMIX is harmless where it comes from starting a charged cell with neutral atoms' densities.", "known_errors": "No segregation energy has been checked against a measurement. Wider or longer cells moved ten guests' energies by 0.003 eV (3%) on average, and at most by 0.019. A search with about three times the starts, and harder shakes, changed one of 32 cases drawn at random by over 0.01 eV: an interstitial H, by 0.08. None of those guests had a lone pair. Any checks and tests that are quoted were made in another program, our DFT code, on like cells. On 33 cases in semiconductors, the two programs' segregation energies differed on average by 0.005 eV (2%) in r²SCAN and 0.004 (2%) in HSE06, and at most by 0.04 of 1.5 eV.", "segregation_energy_on_the_lowest_site_found_in_the_fault's_own_layers_eV": {"r2SCAN": -0.254, "HSE06": -0.25, "PBEsol": -0.275}, "agreement": "The methods agree on the sign. They span 0.025, or 10% of their mean size.", "sites": [{"height_ang": 1.72, "segregation_energy_eV": {"r2SCAN": -0.254, "HSE06": -0.25, "PBEsol": -0.275}, "r2SCAN": {"neighbours_ang": "3 As at 2.883, 3 In at 3.001, 3 As at 3.266, 3 In at 3.427", "bader_charge_e": 0.8, "gap_on_a_mesh_that_misses_the_band_edges_eV": 1.28}}, {"height_ang": -1.82, "segregation_energy_eV": {"r2SCAN": -0.241}, "r2SCAN": {"neighbours_ang": "3 As at 2.880, 3 In at 3.002, 3 As at 3.272, 3 In at 3.427", "bader_charge_e": 0.8, "gap_on_a_mesh_that_misses_the_band_edges_eV": 1.25}}, {"height_ang": 4.87, "segregation_energy_eV": {"r2SCAN": 0.097}, "r2SCAN": {"neighbours_ang": "4 In at 2.885, 3 As at 3.035, 3 As at 3.041", "bader_charge_e": 0.8, "gap_on_a_mesh_that_misses_the_band_edges_eV": 1.26}}, {"height_ang": -4.88, "segregation_energy_eV": {"r2SCAN": 0.02}, "r2SCAN": {"neighbours_ang": "4 As at 2.719, 6 In at 3.162", "bader_charge_e": 0.8, "gap_on_a_mesh_that_misses_the_band_edges_eV": 1.22}}, {"height_ang": 5.76, "segregation_energy_eV": {"r2SCAN": -0.002}, "r2SCAN": {"neighbours_ang": "4 As at 2.720, 6 In at 3.160", "bader_charge_e": 0.8, "gap_on_a_mesh_that_misses_the_band_edges_eV": 1.25}}, {"height_ang": -5.76, "segregation_energy_eV": {"r2SCAN": 0.125}, "r2SCAN": {"neighbours_ang": "3 In at 2.884, 1 In at 2.889, 4 As at 3.037, 2 As at 3.042", "bader_charge_e": 0.8, "gap_on_a_mesh_that_misses_the_band_edges_eV": 1.21}}, {"height_ang": 11.95, "segregation_energy_eV": {"r2SCAN": 0.104}, "r2SCAN": {"neighbours_ang": "3 In at 2.882, 1 In at 2.889, 3 As at 3.037, 3 As at 3.042", "bader_charge_e": 0.8, "gap_on_a_mesh_that_misses_the_band_edges_eV": 1.19}}, {"height_ang": 12.83, "role": "the reference", "stands_at_eV": 0.0, "r2SCAN": {"neighbours_ang": "4 As at 2.720, 4 In at 3.159, 2 In at 3.163", "bader_charge_e": 0.8, "gap_on_a_mesh_that_misses_the_band_edges_eV": 1.19}}, {"height_ang": -12.84, "segregation_energy_eV": {"r2SCAN": 0.132}, "r2SCAN": {"neighbours_ang": "3 In at 2.882, 1 In at 2.889, 3 As at 3.037, 3 As at 3.042", "bader_charge_e": 0.8, "gap_on_a_mesh_that_misses_the_band_edges_eV": 1.18}}], "clean_fault_r2SCAN": {"energy_mJ_per_m2": 27.8, "expansion_along_the_normal_ang": 0.015, "volume_for_each_site_ang3": 28.82}, "perfect_crystal_r2SCAN": {"space_group": "F-43m (216)", "unstrained_cell_to_which_the_indices_refer": {"a_ang": 6.131, "b_ang": 6.131, "c_ang": 6.131, "alpha": 90.0, "beta": 90.0, "gamma": 90.0}, "bulk_modulus_at_fixed_shape_and_sites_GPa": 59, "unstrained_gap_on_its_own_denser_mesh_eV": 0.04}, "structures_r2SCAN": {"about": "The atoms are those nearest the guest, in Å from it, with z along the fault's normal.", "cell_ang": [[13.006, -7.509, 0.0], [0.0, 15.018, 0.0], [0.0, 0.0, 28.333]], "at_a_height_of_1.72_ang": ["Na 0.000 0.000 0.000", "As -2.194 -1.267 1.376", "As -0.001 2.533 1.377", "As 2.193 -1.267 1.377", "In -0.001 2.684 -1.343", "In 2.324 -1.343 -1.343", "In -2.325 -1.342 -1.344", "As 2.137 1.233 -2.139", "As -2.139 1.234 -2.139", "As 0.000 -2.469 -2.139", "In 2.204 1.272 2.294", "In -2.206 1.273 2.294", "In -0.001 -2.547 2.293"], "at_the_reference": ["Na 0.000 0.000 0.000", "As -0.001 -0.001 -2.719", "As -0.002 2.562 0.911", "As 2.218 -1.284 0.910", "As -2.220 -1.283 0.910", "In 0.000 2.577 -1.823", "In 2.233 -1.291 -1.823", "In -2.234 -1.291 -1.823", "In 2.230 1.287 1.833", "In -2.233 1.286 1.834", "In -0.001 -2.578 1.833"]}, "run_times": ["r²SCAN relaxation of the perfect crystal, in VASP (2 atoms): 139 s on 16 vCPUs (AMD EPYC).", "r²SCAN relaxation of a fault, with single points of it and of the perfect crystal, in VASP, 2 runs (16 to 28 atoms): 176 to 426 s each on 32 vCPUs (AMD EPYC).", "a search of a guest's sites and forms on the learned potential PET-MAD (192 atoms): 204 s on 16 vCPUs (AMD EPYC).", "r²SCAN runs of the wide cell without a guest, in VASP, 2 runs (192 atoms): 856 to 2,440 s each on 32 vCPUs (AMD EPYC).", "r²SCAN relaxation and single point of a guest at one site, in VASP, 18 runs (193 atoms): 1,782 to 8,565 s each on 32 vCPUs (AMD EPYC, Intel Xeon).", "HSE06 single points on r²SCAN's structures, in VASP, 2 runs (193 atoms): 2,904 to 3,008 s each on 32 vCPUs (AMD EPYC).", "PBEsol search for the perfect crystal's volume, in VASP (2 atoms): 15 s on 16 vCPUs (AMD EPYC).", "PBEsol single points on r²SCAN's structures, in VASP, 2 runs (193 atoms): 347 to 376 s each on 32 vCPUs (AMD EPYC, Intel Xeon)."]}